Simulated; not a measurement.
{"formula": "YCuSbO", "space_group": "P4/nmm", "property": "Bader charges", "method": {"name": "r²SCAN, with Bader's analysis of the density", "program": "our DFT code", "known_error": "In our tests on over 100 crystals, our DFT code's and VASP's mean charges of an element differed by 0.01 e in the median, and by about 0.3 e at most, in perchlorates, where our DFT code's match a calculation with all the electrons."}, "notes": ["A Bader charge is not an oxidation state: in a salt it's usually smaller, and in an alloy it also counts how the atoms share the space.", "Our own script averages the atoms' charges, and gives any maximum of the density on a bond between two like atoms of a non-metal or metalloid to those atoms.", "Electrons between the atoms, as in an electride, count as an atom's unless the density has a maximum there.", "The values leave out spin–orbit coupling."], "structure": {"origin_choice": 2, "cell": {"a": 3.863, "c": 9.99}, "sites": [["Y", "2c", 0.25, 0.25, 0.3891], ["Cu", "2a", 0.75, 0.25, 0], ["Sb", "2c", 0.25, 0.25, 0.8223], ["O", "2b", 0.75, 0.25, 0.5]], "relaxed_in": "r²SCAN", "starting_structure": "a guess, made by putting other elements into a structure that a learned potential had relaxed, and scaling its cell"}, "values": {"mean_charges_e": {"Y": 2.1, "Cu": 0.06, "Sb": -0.72, "O": -1.43}, "mean_basin_volumes_Å3": {"Y": 14.1, "Cu": 14.5, "Sb": 32.8, "O": 13.2}}, "ground_state": {"method": "r²SCAN", "program": "our DFT code", "energy_above_hull_meV_per_atom": 31, "magnetic_order": "none"}, "run_times": {"this_property": ["Our DFT code, r²SCAN single point with Bader charges (8 atoms, 588 k-points): 16 s on 4 vCPUs (AMD EPYC)."]}}